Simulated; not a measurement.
{"material": "amorphous Si₅₄Y₃₇Ti₉ oxynitride with 17% N", "family": "silicate, aluminate and oxynitride glasses", "design": {"Al": 0, "Mg": 0, "Sr": 0, "La": 0, "Y": 37, "Sc": 0, "Ta": 0, "Ti": 9, "nitrogen": 17}, "nominal_atomic_percent": {"Si": 20.2, "Y": 13.84, "Ti": 3.37, "O": 51.95, "N": 10.64}, "method": "One small cell of this glass, which a learned potential quenched from the melt. r²SCAN in the DFT code relaxed the atoms without spin, in a cell whose volume the potential had set, and HSE06 was run on the result. A gap lies between a cell's highest filled and lowest empty levels at Γ, so tail and defect states count. The formation energy is from the elements' crystals and O₂ and N₂ molecules, with no correction. The quench is many orders of magnitude faster than any real melt's, and the glass has no hydrogen or pores, so a deposited film may be denser or lighter. This composition may crystallise, unmix or lose nitrogen when it is really melted.", "check_against_measurements": "None of these values has been checked against measurements.", "atoms_in_the_cell": {"N": 8, "O": 42, "Si": 16, "Ti": 2, "Y": 12}, "shows_crystalline_order": false, "formation_energy_ev_per_atom": -2.961, "r2scan_gap_ev": 2.007, "hse06_gap_ev": 3.143, "relaxation": {"converged": true, "steps": 6, "energy_change_ev": -0.154, "largest_force_left_ev_per_angstrom": 0.056}, "structure_from_the_learned_potential": {"cubic_cell_side_angstrom": 10.201, "positions_angstrom": {"N": [[2.589, 5.448, 7.976], [5.871, 0.175, 3.697], [4.177, 5.636, 3.04], [3.229, 2.776, 7.947], [6.189, 0.024, 10.078], [5.531, 7.458, 10.118], [2.409, 0.762, 3.048], [2.769, 5.294, 5.383]], "O": [[5.144, 4.311, 6.693], [7.084, 1.837, 5.585], [10.121, 1.636, 4.252], [0.194, 5.244, 6.642], [9.138, 6.035, 1.108], [2.481, 3.44, 3.405], [6.605, 4.825, 0.773], [0.715, 2.06, 7.031], [0.82, 3.783, 9.196], [6.093, 2.191, 8.447], [9.498, 7.259, 4.262], [2.871, 9.488, 7.557], [4.524, 7.861, 6.11], [2.689, 8.377, 3.501], [10.024, 0.749, 1.825], [3.762, 0.211, 5.377], [1.51, 5.882, 2.99], [2.479, 5.234, 0.538], [1.588, 1.353, 9.551], [6.992, 8.638, 1.951], [8.499, 9.671, 4.022], [0.759, 8.121, 1.221], [7.351, 6.01, 8.822], [0.45, 6.369, 9.364], [7.781, 1.984, 2.961], [8.903, 4.157, 4.713], [0.279, 9.54, 7.922], [1.007, 9.83, 5.531], [5.52, 2.957, 3.754], [4.891, 4.876, 9.141], [8.243, 2.127, 10.044], [4.327, 9.113, 1.566], [8.091, 0.392, 8.249], [3.903, 2.298, 0.754], [8.174, 3.818, 7.294], [1.448, 7.478, 6.576], [9.924, 3.301, 2.049], [6.832, 7.753, 4.37], [7.852, 6.086, 6.016], [8.298, 8.578, 6.459], [5.383, 9.863, 7.554], [8.866, 8.338, 9.85]], "Si": [[8.24, 7.515, 5.247], [1.733, 5.885, 6.538], [1.651, 5.255, 9.378], [8.917, 4.812, 6.16], [6.511, 1.722, 3.974], [9.388, 1.933, 2.814], [2.702, 5.041, 3.73], [1.404, 9.032, 6.923], [9.877, 7.269, 0.327], [7.037, 9.184, 3.478], [1.58, 2.504, 8.331], [7.127, 1.192, 9.318], [4.234, 9.365, 6.558], [6.042, 5.881, 9.806], [5.795, 8.872, 0.842], [3.923, 4.339, 7.922]], "Ti": [[6.535, 3.043, 6.884], [3.785, 9.874, 3.391]], "Y": [[9.686, 5.33, 3.086], [0.572, 9.26, 3.336], [1.867, 2.313, 1.544], [4.102, 0.972, 9.215], [9.16, 0.496, 6.171], [5.02, 6.11, 5.094], [3.011, 7.133, 1.701], [8.576, 4.363, 9.838], [9.831, 0.161, 9.82], [7.106, 8.411, 8.38], [2.059, 1.803, 5.063], [4.934, 3.849, 1.869]]}}, "structure_relaxed_by_dft": {"cubic_cell_side_angstrom": 10.201, "positions_angstrom": {"N": [[2.59, 5.449, 7.972], [5.863, 0.154, 3.715], [4.2, 5.636, 3.026], [3.229, 2.777, 7.998], [6.202, 0.014, 10.071], [5.533, 7.454, 10.127], [2.38, 0.737, 3.036], [2.786, 5.289, 5.36]], "O": [[5.147, 4.29, 6.726], [7.063, 1.837, 5.622], [10.126, 1.652, 4.251], [0.201, 5.236, 6.61], [9.13, 6.065, 1.109], [2.505, 3.453, 3.362], [6.599, 4.809, 0.795], [0.735, 2.048, 7.032], [0.811, 3.774, 9.188], [6.142, 2.219, 8.476], [9.503, 7.234, 4.306], [2.867, 9.484, 7.528], [4.562, 7.916, 6.066], [2.714, 8.368, 3.476], [10.008, 0.767, 1.817], [3.73, 0.242, 5.344], [1.532, 5.901, 2.976], [2.457, 5.225, 0.523], [1.587, 1.337, 9.551], [6.982, 8.636, 1.959], [8.521, 9.671, 4.006], [0.76, 8.139, 1.158], [7.344, 5.98, 8.851], [0.421, 6.353, 9.334], [7.767, 1.986, 2.991], [8.888, 4.173, 4.701], [0.29, 9.519, 7.922], [0.997, 9.816, 5.524], [5.501, 2.936, 3.819], [4.871, 4.88, 9.183], [8.243, 2.121, 10.077], [4.324, 9.142, 1.56], [8.117, 0.4, 8.258], [3.907, 2.268, 0.773], [8.178, 3.834, 7.282], [1.457, 7.464, 6.555], [9.896, 3.312, 2.059], [6.838, 7.738, 4.357], [7.828, 6.093, 6.031], [8.263, 8.595, 6.454], [5.354, 9.929, 7.539], [8.843, 8.329, 9.837]], "Si": [[8.229, 7.515, 5.256], [1.749, 5.872, 6.527], [1.637, 5.253, 9.366], [8.908, 4.831, 6.138], [6.495, 1.692, 4.002], [9.373, 1.941, 2.823], [2.721, 5.053, 3.704], [1.405, 9.019, 6.909], [9.867, 7.268, 0.296], [7.05, 9.187, 3.486], [1.573, 2.492, 8.339], [7.151, 1.179, 9.333], [4.226, 9.413, 6.528], [6.042, 5.874, 9.83], [5.792, 8.867, 0.853], [3.924, 4.335, 7.959]], "Ti": [[6.546, 3.051, 6.904], [3.77, 9.861, 3.381]], "Y": [[9.709, 5.358, 3.088], [0.613, 9.28, 3.317], [1.865, 2.311, 1.53], [4.091, 0.964, 9.221], [9.175, 0.479, 6.162], [5.023, 6.124, 5.084], [3.058, 7.124, 1.666], [8.571, 4.361, 9.898], [9.84, 0.122, 9.829], [7.059, 8.44, 8.371], [2.068, 1.826, 5.039], [4.957, 3.798, 1.917]]}}, "run_times": ["a learned potential's quench at 7 K/ps in LAMMPS, 4 melts to a run, 4 runs (398 to 401 atoms): 4,079 to 4,093 s each on 4 vCPUs (AMD EPYC).", "a learned potential's quench of 6 small cells in LAMMPS (80 atoms): 233 s on 4 vCPUs (AMD EPYC).", "r²SCAN relaxation, 6 runs (80 to 83 atoms): 23 to 66 s each on 16 vCPUs (AMD EPYC, Intel Xeon).", "r²SCAN single point, 6 runs (80 to 83 atoms): 5 to 14 s each on 16 vCPUs (AMD EPYC, Intel Xeon).", "HSE06 single point, 6 runs (80 to 83 atoms): 12 to 26 s each on 16 vCPUs (AMD EPYC, Intel Xeon)."]}